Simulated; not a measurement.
{"material": "P4₂/n Nb₃Si(100) on P4/nmm WO₃(001)", "family": "metals on semiconductors and insulators", "design": {"substrate": "WO3", "film": "Nb3Si", "fit": 1}, "method": "One abrupt interface between two stoichiometric slabs in vacuum, at 0 K, with the film strained to the substrate. Indices are on the axes of each space group's standard setting. Each crystal was relaxed beforehand in r²SCAN+rVV10 in VASP. The learned potential PET-MAD ranked its faces and endings, and with D3 chose the arrangement, and but for magnetic metals and some other magnets set the film's thinning and inner displacements and each slab's far face, which DFT holds as they are. r²SCAN+rVV10 in our DFT code (PAW, 480 eV, dipole correction) relaxed up to 6 Å on each side of the interface, and the same atoms of each slab alone, for up to three pairs of endings. The values are those of the pair with the highest work of separation less the cost of its two cuts, which is the potential's less what the bare slabs gain in DFT. Band edges are those of the unstrained bulk crystals in HSE06, plus any spin–orbit shift from r²SCAN in VASP, lined up by the atoms' potentials in each slab's middle, and followed to the interface along any field there.", "check_against_measurements": {"summary": "The barriers were compared with published measurements on 249 pairs, whatever face was measured and with a pair's two barriers related by its measured gap, and were 0.45 eV off for electrons and 0.53 for holes (root mean square), with the largest misses on wide gaps. Their differences between two substrates under one metal beat predicting none, though for electrons only narrowly without the gaps of over 5 eV, but those between two metals on one substrate didn't: they were 0.44 eV off against 0.38, though 70% of those measured at 0.2 eV or more had the right sign. The works were compared with those of 62 pairs, mostly from liquid drops on ceramics or glass and then raised by 28% (the median by which the solid metals' calculated surface energies exceed their liquids' measured surface tensions), and were 0.76 J/m² too high on average, most of all on nitrides, SiC and diamond, and their differences were worse than predicting none (1.04 against 0.54 J/m²). The dipole is unchecked. Where two metals' barriers were calculated to differ by 0.65 eV or more, the measured difference was typically a third of that, so a ranking of metals is the calculation's, and may not hold in real contacts. The 25 electron barriers that were calculated at 0.6 eV or less, with 1.5 eV or more for holes, were 0.5 eV too low on average. About a fifth of the library was added after this comparison: most of its magnets, ordered alloys and semimetals, every crystal of over 24 atoms, and those with Pr, Nd or a noble gas. Eleven electron barriers with those metals, seven of them Cr's, were then 0.77 eV off, or 0.43 without Cr on BN, which was 2.2 eV too low. Three more were stopped unfinished.", "properties": {"electron barrier": {"bar": "missed, with an error in a change of substrate of 0.63 eV, against a bar of 0.40 and 1.31 for predicting no change", "least_change_taken_as_resolved": "0.65 eV"}, "hole barrier": {"bar": "missed, with an error in a change of substrate of 0.80 eV, against a bar of 0.40 and 1.71 for predicting no change", "least_change_taken_as_resolved": "0.8 eV"}}, "failed": {"a barrier's change between two metals on one substrate": "an error of 0.44 eV, against a bar of 0.40 and 0.38 for predicting no change", "work of separation": "an error in a change of 1.04 J/m², against a bar of 0.45 and 0.54 for predicting no change"}}, "known_limit": "Against measurements of liquid metals on crystals with a gap, this method's works of separation did worse than predicting no change. They are those of ideal, clean faces, and can be many times the measured ones, above all on diamond, SiC and nitrides.", "warnings": ["Only those faces of Nb₃Si that have small cells were tried, so it may have one of lower energy.", "Nothing tests how far the two crystals would react in time, or whether this interface could be grown. Other faces, endings or oxygen contents can give very different values."], "caution": "Some of these results are doubtful; see the notes after them.", "substrate": {"formula": "WO3", "space_group": "P4/nmm", "lattice_lengths_A": [5.302, 5.302, 3.92], "face": "(001)", "cells_in_the_ending": 1, "outer_planes_before_relaxing": "O, WO₄ at 2.0 Å, W at 2.3 Å (the cut goes through a plane of O₂, and leaves it partly filled, with O)", "on_the_relaxed_bare_face": "each element's outermost atom lies at a depth of 0.0 Å for O and 1.7 Å for W", "hse06_gap_eV": 1.66, "r2scan_rvv10_gap_without_spin_orbit_coupling_eV": 0.94, "spin_orbit_coupling_included": true, "bare_ionisation_energy_eV": 8.55, "bare_electron_affinity_eV": 6.88}, "film": {"formula": "Nb3Si", "space_group": "P4_2/n", "lattice_lengths_A": [10.206, 10.206, 5.192], "face": "(100)", "cells_in_the_ending": 1, "outer_planes_before_relaxing": "Nb, Nb₂Si at 0.6 Å, Nb₂Si at 1.5 Å, Nb at 2.1 Å", "on_the_relaxed_bare_face": "each element's outermost atom lies at a depth of 0.0 Å for Nb and 0.1 Å for Si", "note": "The lattice lengths are the unstrained crystal's, and the bare levels the strained film's.", "bare_work_function_eV": 3.96}, "fit": "1 cell of Nb₃Si(100) on 2 of WO₃(001), with [001] along [100], in 56.2 Å² and 144 atoms; the film is strained by +3.9% and +2.1% in the plane and −3.0% along its normal", "values": {"electron_barrier_eV": -0.88, "hole_barrier_eV": 2.55, "work_of_separation_J_per_m2": 2.56, "shortest_distance_across_A": 2.05, "interface_dipole_eV": -2.03}, "standard_errors": {"electron_barrier_eV": 0.88, "hole_barrier_eV": 0.88, "interface_dipole_eV": 0.88}, "definitions": {"electron_barrier_eV": "The substrate's conduction edge less the Fermi level.", "hole_barrier_eV": "The Fermi level less the substrate's valence edge.", "work_of_separation_J_per_m2": "The energy to part the interface into two relaxed slabs, with the film still strained.", "shortest_distance_across_A": "The shortest distance between an atom of the substrate and one of the film.", "interface_dipole_eV": "How far joining raises the film's levels against the substrate's, from where a common vacuum level puts them.", "standard_errors": "Rough allowances for tied endings, a field in a slab, charge in r²SCAN's bands or a semimetal's gap on the k-mesh. They aren't statistical, and leave out the method's own error."}, "search": ["the learned potential PET-MAD, with D3's dispersion, relaxed 30 placings of 3 pairs of endings, and has a work of separation of 2.71 J/m² for this one", "WO₃ ends, before relaxing and in one cell of its face, in O, WO₄ at 2.0 Å, W at 2.3 Å (the cut goes through a plane of O₂, and leaves it partly filled, with O)", "Nb₃Si ends, before relaxing and in one cell of its face, in Nb, Nb₂Si at 0.6 Å, Nb₂Si at 1.5 Å, Nb at 2.1 Å"], "other_endings": ["in the same DFT with Nb₃Si ending in Nb₂, NbSi at 0.8 Å, NbSi at 1.2 Å, Nb₂ at 1.9 Å, which ranks 0.27 J/m² behind: electron barrier −0.90 eV, hole barrier 2.56 eV, dipole −2.39 eV and work of separation 2.30 J/m², with a bare work function of 3.60 eV for Nb₃Si and Nb–O nearest across (its joined cell's furthest atom, of O, moved 0.86 Å; less sure, for charge in r²SCAN's own bands and a negative barrier)", "in the same DFT with Nb₃Si ending in NbSi, Nb at 0.6 Å, Nb₂ at 1.2 Å, NbSi at 1.9 Å (the cut goes through a plane of Nb₂Si, and leaves it partly filled, with NbSi), which ranks 0.66 J/m² behind: electron barrier −0.92 eV, hole barrier 2.58 eV, dipole −1.68 eV and work of separation 2.08 J/m², with a bare work function of 4.29 eV for Nb₃Si and Si–O nearest across (its joined cell's furthest atom, of O, moved 1.04 Å; less sure, for charge in r²SCAN's own bands and a negative barrier)"], "bonding": "shortest distance across 2.05 Å (Nb–O, the film's atom first); contacts within 1.17 times their covalent radii and 0.7 Å of both atoms' shortest: Nb–O 17.8 per nm² at 2.05–2.42 Å, Si–W 1.8 per nm² at 2.95 Å", "structure": {"cell_A": [[5.302, 0.0, 0.0], [0.0, 10.605, 0.0], [0.0, 0.0, 51.2]], "symbols": "O W O O O O W O O W O O O O W O O W O O O O W O O W O O O O W O O W O O O O W O O W O O O O W O O W O O O O W O O W O O O O W O O W O O O O W O O W O O O O W O O W O O O O W O O W O O O O W O Nb Nb Si Nb Nb Si Nb Nb Nb Nb Si Nb Nb Si Nb Nb Nb Nb Si Nb Nb Si Nb Nb Nb Nb Si Nb Nb Si Nb Nb Nb Nb Si Nb Nb Si Nb Nb Nb Nb Si Nb Nb Si Nb Nb", "substrate_atoms": 96, "positions_from_the_learned_potential_A": [[5.3, 2.65, 6.71], [0.01, 2.65, 8.4], [3.95, 1.3, 8.67], [1.35, 1.3, 8.67], [1.35, 4.01, 8.66], [3.94, 4.0, 8.66], [2.66, 0.0, 9.09], [5.3, 2.66, 10.72], [2.65, 10.6, 10.81], [0.0, 2.65, 12.48], [3.98, 1.33, 12.73], [1.33, 1.33, 12.73], [1.33, 3.98, 12.73], [3.98, 3.98, 12.73], [2.65, 0.0, 12.99], [0.0, 2.65, 14.64], [2.65, 0.0, 14.74], [0.0, 2.65, 16.4], [3.98, 1.33, 16.65], [1.33, 1.33, 16.65], [1.33, 3.98, 16.65], [3.98, 3.98, 16.65], [2.65, 0.0, 16.91], [0.0, 2.65, 18.56], [2.65, 0.0, 18.66], [0.0, 2.65, 20.32], [3.98, 1.33, 20.57], [1.33, 1.33, 20.57], [1.33, 3.98, 20.57], [3.98, 3.98, 20.57], [2.65, 0.0, 20.83], [0.0, 2.65, 22.48], [2.65, 0.0, 22.58], [0.0, 2.65, 24.24], [3.98, 1.33, 24.49], [1.33, 1.33, 24.49], [1.33, 3.98, 24.49], [3.98, 3.98, 24.49], [2.66, 10.6, 24.54], [5.28, 2.65, 26.75], [2.79, 0.1, 26.5], [5.28, 2.63, 28.47], [4.22, 1.05, 29.01], [1.54, 1.53, 28.57], [1.08, 4.18, 29.05], [3.74, 3.76, 28.62], [2.54, 0.01, 28.28], [2.42, 10.15, 30.26], [5.3, 7.95, 6.71], [0.01, 7.96, 8.4], [3.95, 6.6, 8.67], [1.35, 6.6, 8.67], [1.35, 9.31, 8.66], [3.94, 9.3, 8.66], [2.66, 5.3, 9.09], [5.3, 7.96, 10.72], [2.65, 5.3, 10.81], [0.0, 7.95, 12.48], [3.98, 6.63, 12.73], [1.33, 6.63, 12.73], [1.33, 9.28, 12.73], [3.98, 9.28, 12.73], [2.65, 5.3, 12.99], [0.0, 7.95, 14.64], [2.65, 5.3, 14.74], [0.0, 7.95, 16.4], [3.98, 6.63, 16.65], [1.33, 6.63, 16.65], [1.33, 9.28, 16.65], [3.98, 9.28, 16.65], [2.65, 5.3, 16.91], [0.0, 7.95, 18.56], [2.65, 5.3, 18.66], [0.0, 7.95, 20.32], [3.98, 6.63, 20.57], [1.33, 6.63, 20.57], [1.33, 9.28, 20.57], [3.98, 9.28, 20.57], [2.65, 5.3, 20.83], [0.0, 7.95, 22.48], [2.65, 5.3, 22.58], [0.0, 7.95, 24.24], [3.98, 6.63, 24.49], [1.33, 6.63, 24.49], [1.33, 9.28, 24.49], [3.98, 9.28, 24.49], [2.64, 5.31, 24.54], [0.01, 7.96, 26.34], [2.5, 5.19, 26.51], [5.28, 7.92, 28.07], [4.22, 6.36, 28.14], [1.58, 6.98, 28.57], [1.05, 9.53, 28.16], [3.66, 8.9, 28.5], [2.7, 5.26, 28.31], [2.92, 5.8, 30.24], [1.33, 9.08, 44.49], [4.14, 6.85, 44.4], [2.94, 0.52, 44.08], [0.32, 0.91, 43.96], [5.27, 4.32, 43.43], [2.59, 4.86, 43.66], [4.04, 8.93, 43.04], [1.39, 7.14, 42.85], [2.97, 2.56, 42.49], [1.48, 10.26, 41.88], [0.36, 2.33, 41.84], [4.09, 6.0, 41.71], [1.57, 4.63, 41.02], [0.04, 8.3, 40.9], [4.24, 0.4, 40.83], [2.73, 8.1, 40.33], [4.33, 3.57, 39.91], [1.7, 1.64, 39.72], [2.99, 5.78, 39.15], [0.32, 6.42, 39.12], [0.31, 9.52, 38.69], [2.99, 10.15, 38.65], [1.7, 3.69, 38.08], [4.33, 1.74, 37.92], [2.71, 7.83, 37.45], [4.24, 4.93, 36.98], [0.01, 7.64, 36.87], [1.58, 0.67, 36.79], [4.08, 9.95, 36.07], [0.35, 2.98, 35.99], [1.42, 5.7, 35.87], [2.94, 2.79, 35.36], [1.35, 8.92, 34.95], [3.96, 6.91, 34.78], [2.74, 0.48, 34.13], [0.09, 1.14, 34.12], [0.03, 4.19, 33.73], [2.65, 4.84, 33.69], [4.0, 8.92, 33.15], [1.34, 7.07, 33.06], [2.97, 2.57, 32.47], [1.43, 10.11, 32.08], [0.36, 2.35, 31.78], [4.04, 6.03, 31.92], [1.38, 4.74, 31.2], [0.0, 8.16, 31.03], [4.13, 0.37, 31.14], [2.67, 8.0, 30.35]], "relaxed_positions_A": [[5.3, 2.65, 6.71], [0.01, 2.65, 8.4], [3.95, 1.3, 8.67], [1.35, 1.3, 8.67], [1.35, 4.01, 8.66], [3.94, 4.0, 8.66], [2.66, 0.0, 9.09], [5.3, 2.66, 10.72], [2.65, 10.6, 10.81], [0.0, 2.65, 12.48], [3.98, 1.33, 12.73], [1.33, 1.33, 12.73], [1.33, 3.98, 12.73], [3.98, 3.98, 12.73], [2.65, 0.0, 12.99], [0.0, 2.65, 14.64], [2.65, 0.0, 14.74], [0.0, 2.65, 16.4], [3.98, 1.33, 16.65], [1.33, 1.33, 16.65], [1.33, 3.98, 16.65], [3.98, 3.98, 16.65], [2.65, 0.0, 16.91], [0.0, 2.65, 18.56], [2.65, 0.0, 18.66], [0.0, 2.65, 20.32], [3.98, 1.33, 20.57], [1.33, 1.33, 20.57], [1.33, 3.98, 20.57], [3.98, 3.98, 20.57], [2.65, 0.0, 20.83], [0.0, 2.65, 22.48], [2.65, 0.0, 22.58], [0.0, 2.65, 24.24], [3.98, 1.33, 24.49], [1.33, 1.33, 24.49], [1.33, 3.98, 24.49], [3.98, 3.98, 24.49], [2.66, 10.6, 24.58], [5.27, 2.66, 26.71], [2.77, 0.1, 26.49], [5.28, 2.62, 28.43], [4.22, 1.05, 28.96], [1.55, 1.53, 28.54], [1.06, 4.17, 29.02], [3.73, 3.74, 28.61], [2.53, -0.02, 28.3], [2.44, 10.15, 30.25], [5.3, 7.95, 6.71], [0.01, 7.96, 8.4], [3.95, 6.6, 8.67], [1.35, 6.6, 8.67], [1.35, 9.31, 8.66], [3.94, 9.3, 8.66], [2.66, 5.3, 9.09], [5.3, 7.96, 10.72], [2.65, 5.3, 10.81], [0.0, 7.95, 12.48], [3.98, 6.63, 12.73], [1.33, 6.63, 12.73], [1.33, 9.28, 12.73], [3.98, 9.28, 12.73], [2.65, 5.3, 12.99], [0.0, 7.95, 14.64], [2.65, 5.3, 14.74], [0.0, 7.95, 16.4], [3.98, 6.63, 16.65], [1.33, 6.63, 16.65], [1.33, 9.28, 16.65], [3.98, 9.28, 16.65], [2.65, 5.3, 16.91], [0.0, 7.95, 18.56], [2.65, 5.3, 18.66], [0.0, 7.95, 20.32], [3.98, 6.63, 20.57], [1.33, 6.63, 20.57], [1.33, 9.28, 20.57], [3.98, 9.28, 20.57], [2.65, 5.3, 20.83], [0.0, 7.95, 22.48], [2.65, 5.3, 22.58], [0.0, 7.95, 24.24], [3.98, 6.63, 24.49], [1.33, 6.63, 24.49], [1.33, 9.28, 24.49], [3.98, 9.28, 24.49], [2.64, 5.31, 24.6], [0.0, 7.96, 26.34], [2.51, 5.19, 26.51], [5.27, 7.91, 28.09], [4.21, 6.34, 28.14], [1.56, 6.94, 28.51], [1.03, 9.54, 28.16], [3.66, 8.93, 28.43], [2.69, 5.27, 28.34], [2.93, 5.79, 30.24], [1.37, 9.09, 44.48], [4.19, 6.86, 44.4], [2.99, 0.53, 44.07], [0.37, 0.92, 43.95], [5.31, 4.33, 43.42], [2.64, 4.87, 43.65], [4.08, 8.93, 43.03], [1.44, 7.14, 42.84], [3.01, 2.57, 42.48], [1.53, 10.26, 41.88], [0.41, 2.34, 41.83], [4.14, 6.01, 41.7], [1.62, 4.64, 41.01], [0.09, 8.31, 40.89], [4.28, 0.41, 40.83], [2.78, 8.11, 40.32], [4.37, 3.58, 39.91], [1.75, 1.65, 39.71], [3.04, 5.79, 39.15], [0.36, 6.43, 39.11], [0.36, 9.52, 38.68], [3.03, 10.15, 38.64], [1.75, 3.7, 38.07], [4.38, 1.75, 37.92], [2.75, 7.84, 37.44], [4.29, 4.94, 36.97], [0.06, 7.65, 36.86], [1.63, 0.68, 36.78], [4.13, 9.96, 36.06], [0.4, 2.99, 35.98], [1.46, 5.71, 35.86], [2.99, 2.8, 35.36], [1.38, 8.94, 34.95], [3.99, 6.93, 34.77], [2.74, 0.5, 34.16], [0.09, 1.14, 34.14], [0.07, 4.2, 33.72], [2.67, 4.84, 33.67], [4.0, 8.95, 33.17], [1.39, 7.08, 33.05], [3.04, 2.55, 32.46], [1.47, 10.13, 32.09], [0.43, 2.29, 31.78], [4.08, 6.04, 31.92], [1.4, 4.69, 31.21], [-0.01, 8.23, 31.02], [4.18, 0.33, 31.11], [2.7, 7.99, 30.36]], "largest_force_eV_per_A": 0.057}, "notes_on_the_results": {"warnings": ["Alone, the slab of WO₃ carries a field, by which its bare levels were moved 0.13 eV.", "WO₃'s bare levels, and so the dipole, are those of its partly filled plane, and may be far from a real surface's. So may the line-up, where the crystals hardly bond.", "The Fermi level has reached r²SCAN's own conduction band, whose carriers hold it back, so the barriers are less sure. The edges are read just behind the relaxed atoms.", "A negative barrier's size isn't reliable, since the edges were corrected after the charge had settled, and the k-mesh misses the band's extremum. It means that there is little or no barrier, and that the other is about the gap."]}, "run_times": ["structure search with the learned potential PET-MAD and D3 (144 atoms): 398 s on 16 vCPUs (Intel Xeon).", "r²SCAN+rVV10 potentials and edges of a bulk crystal in our DFT code (8 atoms): 8 s on 16 vCPUs (Intel Xeon).", "HSE06 band edges of a bulk crystal in our DFT code (8 atoms): 5 s on 16 vCPUs (AMD EPYC).", "r²SCAN+rVV10 relaxation of a slab in our DFT code, 7 runs (48 to 144 atoms): 68 to 519 s each on 16 vCPUs (AMD EPYC, Intel Xeon).", "r²SCAN+rVV10 single point of a slab in our DFT code, 3 runs (144 atoms): 239 to 263 s each on 60 vCPUs (Intel Xeon).", "r²SCAN+rVV10 single point of a slab in our DFT code, 4 runs (48 to 96 atoms): 37 to 165 s each on 16 vCPUs (AMD EPYC, Intel Xeon)."]}